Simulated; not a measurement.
{"formula": "V23C6", "space_group": "Fm-3m", "property": "Bader charges", "method": {"name": "r²SCAN, with Bader's analysis of the density", "program": "our DFT code", "known_error": "In our tests on over 100 crystals, our DFT code's and VASP's mean charges of an element differed by 0.01 e in the median, and by about 0.3 e at most, in perchlorates, where our DFT code's match a calculation with all the electrons."}, "notes": ["Sites are numbered by element in the order of the structure's list, and are given only where an element's atoms differ by 0.05 e or more.", "A Bader charge is not an oxidation state: in a salt it's usually smaller, and in an alloy it also counts how the atoms share the space.", "Our own script averages the atoms' charges, and gives any maximum of the density on a bond between two like atoms of a non-metal or metalloid to those atoms.", "Electrons between the atoms, as in an electride, count as an atom's unless the density has a maximum there."], "caution": "The crystal's structure or ground state is in some doubt; see the notes after the results.", "values": {"mean_charges_e": {"V": 0.51, "C": -1.96}, "charges_of_unlike_sites_e": {"V1": 0.39, "V2": 0.57, "V3": 0.6, "V4": 0.45}, "mean_basin_volumes_Å3": {"V": 11.4, "C": 11.1}}, "structure": {"cell": {"a": 10.955}, "sites": [["V", "4a", 0, 0, 0], ["V", "8c", 0.25, 0.25, 0.25], ["V", "32f", 0.3852, 0.3852, 0.3852], ["V", "48h", 0, 0.172, 0.172], ["C", "24e", 0.274, 0, 0]], "relaxed_in": "r²SCAN", "starting_structure": "a guess, made by putting other elements into another crystal's structure, and relaxing or resizing it with learned potentials"}, "ground_state": {"method": "r²SCAN", "program": "our DFT code", "energy_above_hull_meV_per_atom": 17, "magnetic_order": "antiferromagnetic", "kind_of_order_is_decided_in_this_method": false}, "notes_on_the_results": {"notes": ["The remaining notes are on the crystal's structure and ground state.", "The magnetic order is undecided, since the lowest states are too close to rank with confidence. DFT often gives a metal weak moments that the real one lacks, so this one's may not be real."]}, "run_times": {"this_property": ["Our DFT code, r²SCAN single point with Bader charges (29 atoms, 7×7×7 k-mesh, spin-polarised): 4.8 min on 16 vCPUs (AMD EPYC)."]}}